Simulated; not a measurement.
{"formula": "TlCu6O8Br", "space_group": "Fm-3m", "property": "magnetic ground state among collinear orders", "method": {"name": "r²SCAN", "program": "dft", "known_error": "On oxides and halides that come out as metals without a U in our tests, it told rightly whether a magnet has a net moment or is an antiferromagnet in 25 of 44, and gave moments to 32 of 38 that have no magnetic order. Its competing phases and elements may have used any of our builds. Put on one zero, their energies agreed within 0.13 meV per atom in nine of ten, but about one magnetic run in fifty ended in another state."}, "notes": ["The moments are spins alone, and a site's is that within a sphere whose radius is about 0.4 of its atom's shortest bond.", "The values with spin–orbit coupling rest on a further run, with no atom moved and the spins started along c. All the others leave it out.", "The polarisation is averaged over about 0.1 eV.", "Without a U, r²SCAN can turn an insulating oxide or halide with moments into a metal.", "r²SCAN can give a metal moments that are too large, or that the real one lacks, and can choose the wrong order."], "caution": "Some of these results are doubtful; see the notes after them.", "values": {"magnetic_order": "ferrimagnetic", "kind_of_order_is_decided_in_this_method": false, "net_moment_μB_per_formula_unit": 1.99, "magnetisation_T": 0.12, "site_moments_μB": {"Cu": [0.38, -0.53], "O": [0.13, 0.02]}, "spin_polarisation_at_fermi_level_percent": 77, "with_spin_orbit": {"sizes_of_spin_moments_μB": {"Cu": {"from": 0.37, "to": 0.53}}, "net_spin_moment_μB_per_formula_unit": 1.98}, "without_it_on_the_same_k_points": {"sizes_of_spin_moments_μB": {"Cu": {"from": 0.37, "to": 0.53}}, "net_spin_moment_μB_per_formula_unit": 1.99}, "list_of_orders": [{"order": "the ground state's order (spins opposed in 1/3 of the Cu–Cu pairs at 3.25 Å, 1/3 at 4.60 Å and 1/3 at 5.63 Å)", "energy_meV_per_magnetic_atom": -1.4}, {"order": "parallel spins", "energy_meV_per_magnetic_atom": 0}, {"order": "spins opposed in 1/3 of the Cu–Cu pairs at 3.25 Å, 1/3 at 4.60 Å and 2/3 at 5.63 Å", "energy_meV_per_magnetic_atom": 1.9}, {"order": "spins opposed in 5/12 of the Cu–Cu pairs at 3.25 Å, half at 4.60 Å and half at 5.63 Å", "energy_meV_per_magnetic_atom": 1.9}]}, "structure": {"cell": {"a": 9.191}, "sites": [["Tl", "4a", 0, 0, 0], ["Cu", "24d", 0, 0.25, 0.25], ["Br", "4b", 0.5, 0.5, 0.5], ["O", "32f", 0.1453, 0.1453, 0.1453]], "relaxed_in": "r²SCAN", "starting_structure": "a guess, made by putting other elements into a structure that a learned potential had relaxed, and scaling its cell"}, "ground_state": {"method": "r²SCAN", "program": "dft", "energy_above_hull_meV_per_atom": 0}, "notes_on_the_results": {"notes": ["By their coarse meshes of k-points, the list's energies can be several meV off.", "The magnetic order is undecided, since the lowest states are too close to rank with confidence. One of them has opposed spins and no net moment, and the values are for another. Spins are opposed in 1/3 of the Cu–Cu pairs at 3.25 Å and in 1/3 at 4.60 Å.", "This is the lowest state found from 13 collinear starts. The list's distances and energies, per Cu, are from rougher runs with fewer k-points, on the structure relaxed from parallel spins. With the two compared states relaxed and with the full k-points, this state lies 5.0 meV per Cu below parallel spins. The list leaves out further states, from +4.4 up.", "In its magnetic order, a distortion strains the crystal by up to 0.4% and shifts atoms by up to 0.03 Å, which is averaged out in the structure that is given. Before that averaging, 5/6 of Cu has 4 O (2 at 1.90 and 2 at 1.91 Å) and 1/6 has 4 O at 1.93 Å.", "It isn't a half-metal: the minority spin has a gap of 0.08 eV, but the Fermi level lies 0.06 eV above it."]}}